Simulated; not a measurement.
{"material": "R-3c NdAlO₃(0001) on R-3c Al₂O₃(01-12)", "family": "junctions of semiconductors and insulators", "design": {"substrate": "Al2O3", "film": "NdAlO3", "fit": 1}, "method": "One abrupt interface between two stoichiometric slabs in vacuum, at 0 K, with the film strained to the substrate. Indices are on the axes of each space group's standard setting. Each crystal was relaxed beforehand in r²SCAN+rVV10 in VASP. The learned potential PET-MAD ranked its faces and endings, and with D3 chose the arrangement, and but for magnetic metals and some other magnets set the film's thinning and inner displacements and each slab's far face, which DFT holds as they are. r²SCAN+rVV10 in our DFT code (PAW, 480 eV, dipole correction) relaxed up to 6 Å on each side of the interface, and the same atoms of each slab alone, for up to three pairs of endings. The values are those of the pair with the highest work of separation less the cost of its two cuts, which is the potential's less what the bare slabs gain in DFT. Band edges are those of the unstrained bulk crystals in HSE06, plus any spin–orbit shift from r²SCAN in VASP, lined up by the atoms' potentials in each slab's middle, and followed to the interface along any field there.", "check_against_measurements": {"summary": "The valence offsets were compared with published measurements on 103 pairs, whatever face was measured, and the conduction offsets on 40, many of them derived from measured gaps. They were 0.91 and 0.93 eV off (root mean square). Half of the valence offsets were within 0.38 eV, but 19 missed by over 1 eV, and the worst by 3.9 eV. Sorted afterwards, those with a face that is said to be made neutral by a partly filled plane, or with a warning of a field, did no better than predicting no change, and those with a gap of over 6 eV were about 1.2 eV off. The work and the dipole are unchecked. About a fifth of the library was added after this comparison: most of its magnets, ordered alloys and semimetals, every crystal of over 24 atoms, and those with Pr, Nd or a noble gas.", "properties": {"valence offset": {"bar": "missed, with a mean error in a change of 0.92 eV, against a bar of 0.35 and 1.76 for predicting no change", "least_change_taken_as_resolved": "0.95 eV"}, "conduction offset": {"bar": "missed, with a mean error in a change of 0.70 eV, against a bar of 0.35 and 1.42 for predicting no change", "least_change_taken_as_resolved": "0.95 eV"}}}, "known_limit": "Our DFT code often warns that a k-mesh, which is shifted off Γ, lacks the crystal's symmetry. For 107 bulk crystals with that warning, the HSE06 gaps were within 0.1 eV of VASP's. Its effect on the slabs is untested.", "warnings": ["The 4f electrons of Nd are held in the core, as for a trivalent atom, by pslibrary's PAW files with an added f projector that was set by agreement with VASP.", "In real NdAlO₃, 4f levels can lie inside this gap, which may then be narrower by half an eV or more, and neither code has them.", "Nothing tests how far the two crystals would react in time, or whether this interface could be grown. Other faces, endings or oxygen contents can give very different values."], "caution": "Some of these results are doubtful; see the notes after them.", "substrate": {"formula": "Al2O3", "space_group": "R-3c", "lattice_lengths_A": [4.749, 4.749, 12.952], "face": "(01-12)", "cells_in_the_ending": 1, "outer_planes_before_relaxing": "O₂, Al₂ at 0.4 Å, O₂ at 1.1 Å, Al₂ at 1.8 Å", "on_the_relaxed_bare_face": "each element's outermost atom lies at a depth of 0.0 Å for O and 0.4 Å for Al", "hse06_gap_eV": 8.2, "r2scan_rvv10_gap_without_spin_orbit_coupling_eV": 7.18, "spin_orbit_coupling_included": false, "bare_ionisation_energy_eV": 8.26, "bare_electron_affinity_eV": 0.07}, "film": {"formula": "NdAlO3", "space_group": "R-3c", "lattice_lengths_A": [5.316, 5.316, 12.875], "face": "(0001)", "cells_in_the_ending": 2, "outer_planes_before_relaxing": "NdO₃, Al₂ at 1.1 Å, Nd₂O₆ at 2.1 Å", "on_the_relaxed_bare_face": "each element's outermost atom lies at a depth of 0.0 Å for O, 0.3 Å for Nd and 1.5 Å for Al", "note": "The lattice lengths are the unstrained crystal's, and the bare levels the strained film's.", "hse06_gap_eV": 5.68, "r2scan_rvv10_gap_without_spin_orbit_coupling_eV": 4.71, "spin_orbit_coupling_included": true, "bare_ionisation_energy_eV": 7.55, "bare_electron_affinity_eV": 1.87}, "fit": "2 cells of NdAlO₃(0001) on 2 of Al₂O₃(01-12), with [2-1-10] along [01-1-1], in 48.6 Å² and 190 atoms; the film is strained by +3.1% and −3.8% in the plane and +0.4% along its normal", "values": {"valence_offset_eV": -0.85, "conduction_offset_eV": -3.37, "work_of_separation_J_per_m2": 2.0, "shortest_distance_across_A": 1.85, "interface_dipole_eV": -1.57, "alignment": "staggered (type II), with the lower conduction edge in NdAlO₃ and the higher valence edge in Al₂O₃"}, "standard_errors": {}, "definitions": {"valence_offset_eV": "The film's valence edge less the substrate's.", "conduction_offset_eV": "The film's conduction edge less the substrate's.", "work_of_separation_J_per_m2": "The energy to part the interface into two relaxed slabs, with the film still strained.", "shortest_distance_across_A": "The shortest distance between an atom of the substrate and one of the film.", "interface_dipole_eV": "How far joining raises the film's levels against the substrate's, from where a common vacuum level puts them."}, "search": ["the learned potential PET-MAD, with D3's dispersion, relaxed 32 placings, and has a work of separation of 1.98 J/m² for this one", "Al₂O₃ ends, before relaxing and in one cell of its face, in O₂, Al₂ at 0.4 Å, O₂ at 1.1 Å, Al₂ at 1.8 Å", "NdAlO₃(0001) is made neutral by a partly filled outer plane, and ends, before relaxing and in 2 cells of its face, in NdO₃, Al₂ at 1.1 Å, Nd₂O₆ at 2.1 Å", "the potential has no spin, and was given La in place of Nd"], "other_endings": [], "bonding": "shortest distance across 1.85 Å (O–Al, the film's atom first); contacts within 1.17 times their covalent radii and 0.7 Å of both atoms' shortest: O–Al 6.2 per nm² at 1.85–1.89 Å, Nd–O 6.2 per nm² at 2.24–2.70 Å", "structure": {"cell_A": [[0.0, 5.115, 0.0], [-9.498, 0.0, 0.0], [0.0, 0.0, 50.4]], "symbols": "O O Al Al O O Al Al O O O O Al Al O O Al Al O O O O Al Al O O Al Al O O O O Al Al O O Al Al O O O O Al Al O O Al Al O O O O Al Al O O Al Al O O O O Al Al O O Al Al O O O O Al Al O O Al Al O O O O Al Al O O Al Al O O O O Al Al O O Al Al O O Nd O O O Al Al Nd O O O Nd O O O Al Al Nd O O O Nd O O O Al Al Nd O O O Nd O O O Al Al Nd O O O Nd O O O Al Al Nd O O O Nd O O O Al Al Nd O O O Nd O O O Al Al Nd O O O Nd O O O Al Al Nd O O O Nd O O O Al Al O O Nd O", "substrate_atoms": 100, "positions_from_the_learned_potential_A": [[-1.61, 1.02, 6.53], [-0.77, 3.57, 6.54], [-0.13, 0.12, 6.94], [-2.24, 2.68, 6.94], [-3.3, 4.15, 7.45], [-3.82, 1.6, 7.45], [-2.39, 0.47, 8.22], [-4.73, 3.03, 8.22], [-0.73, 4.85, 8.67], [-1.64, 2.29, 8.67], [-4.01, 3.12, 9.95], [-3.11, 0.56, 9.95], [-2.37, 2.35, 10.34], [-0.0, 4.91, 10.34], [-0.92, 1.23, 11.04], [-1.45, 3.79, 11.04], [-4.75, 2.68, 11.75], [-2.37, 0.12, 11.75], [-3.1, 1.91, 12.11], [-4.02, 4.47, 12.11], [-1.65, 0.21, 13.45], [-0.73, 2.76, 13.45], [-0.0, 4.55, 13.81], [-2.37, 2.0, 13.81], [-3.29, 3.44, 14.51], [-3.83, 0.88, 14.51], [-2.37, 4.88, 15.22], [-4.75, 2.32, 15.22], [-0.73, 4.11, 15.58], [-1.65, 1.56, 15.58], [-4.02, 2.41, 16.92], [-3.1, 4.97, 16.92], [-2.37, 1.64, 17.28], [-0.0, 4.2, 17.28], [-0.92, 0.53, 17.96], [-1.46, 3.09, 17.95], [-4.76, 1.98, 18.72], [-2.39, 4.52, 18.69], [-3.11, 1.22, 19.05], [-4.02, 3.74, 19.09], [-1.69, 4.59, 20.35], [-0.72, 2.07, 20.33], [-0.05, 3.82, 20.76], [-2.4, 1.34, 20.74], [-3.3, 2.73, 21.67], [-3.86, 0.18, 21.56], [-2.32, 4.32, 22.16], [-4.94, 1.57, 22.39], [-0.79, 3.35, 22.5], [-1.58, 0.86, 22.3], [-6.36, 1.02, 6.53], [-5.51, 3.57, 6.54], [-4.88, 0.12, 6.94], [-6.99, 2.68, 6.94], [-8.05, 4.15, 7.45], [-8.57, 1.6, 7.45], [-7.14, 0.47, 8.22], [-9.48, 3.03, 8.22], [-5.48, 4.85, 8.67], [-6.39, 2.29, 8.67], [-8.76, 3.12, 9.95], [-7.86, 0.56, 9.95], [-7.12, 2.35, 10.34], [-4.75, 4.91, 10.34], [-5.67, 1.23, 11.04], [-6.2, 3.79, 11.04], [-9.5, 2.68, 11.75], [-7.12, 0.12, 11.75], [-7.85, 1.91, 12.11], [-8.77, 4.47, 12.11], [-6.4, 0.21, 13.45], [-5.48, 2.76, 13.45], [-4.75, 4.55, 13.81], [-7.12, 2.0, 13.81], [-8.04, 3.44, 14.51], [-8.58, 0.88, 14.51], [-7.12, 4.88, 15.22], [-9.5, 2.32, 15.22], [-5.48, 4.11, 15.58], [-6.4, 1.56, 15.58], [-8.77, 2.41, 16.92], [-7.85, 4.97, 16.92], [-7.12, 1.64, 17.28], [-4.75, 4.2, 17.28], [-5.66, 0.53, 17.97], [-6.2, 3.09, 17.97], [-9.49, 1.97, 18.68], [-7.12, 4.52, 18.7], [-7.84, 1.21, 19.05], [-8.77, 3.76, 19.04], [-6.36, 4.58, 20.35], [-5.47, 2.05, 20.41], [-4.73, 3.79, 20.86], [-7.1, 1.28, 20.77], [-8.05, 2.72, 21.52], [-8.59, 0.12, 21.44], [-7.05, 4.19, 22.03], [-9.44, 1.61, 22.14], [-5.59, 3.31, 22.62], [-6.5, 0.74, 22.49], [-7.35, 4.63, 43.62], [-5.16, 0.49, 43.31], [-7.27, 2.23, 43.42], [-0.1, 4.77, 43.87], [-0.81, 4.7, 42.33], [-5.76, 1.95, 42.4], [-4.05, 4.7, 41.5], [-8.72, 4.56, 41.41], [-6.22, 3.57, 41.52], [-6.59, 1.01, 41.12], [-8.73, 2.09, 41.32], [-4.11, 2.1, 41.43], [-1.49, 0.95, 41.48], [-1.76, 3.52, 41.47], [-7.15, 4.65, 40.26], [-2.46, 2.14, 40.45], [-0.89, 4.69, 39.17], [-5.57, 4.73, 39.18], [-8.14, 0.65, 39.12], [-7.79, 3.21, 39.3], [-5.5, 2.14, 39.2], [-0.82, 2.22, 39.24], [-3.27, 3.32, 39.2], [-3.1, 0.76, 39.31], [-3.97, 4.68, 38.15], [-8.72, 2.1, 38.13], [-7.12, 4.66, 37.03], [-2.38, 4.55, 37.03], [-9.36, 3.53, 37.07], [-0.1, 0.95, 36.99], [-2.37, 2.11, 37.03], [-7.13, 1.99, 37.03], [-4.61, 0.97, 37.07], [-4.85, 3.51, 36.99], [-0.78, 4.68, 35.95], [-5.53, 2.12, 35.95], [-3.95, 4.69, 34.88], [-8.68, 4.81, 34.88], [-1.69, 0.72, 34.84], [-1.46, 3.29, 34.91], [-8.7, 2.14, 34.88], [-3.93, 2.25, 34.88], [-6.44, 3.28, 34.84], [-6.21, 0.74, 34.91], [-7.11, 4.68, 33.8], [-2.36, 2.12, 33.8], [-0.79, 4.66, 32.72], [-5.54, 4.55, 32.72], [-3.03, 3.53, 32.77], [-3.27, 0.95, 32.68], [-5.54, 2.11, 32.72], [-0.8, 1.99, 32.72], [-7.78, 0.97, 32.77], [-8.02, 3.51, 32.68], [-3.95, 4.68, 31.65], [-8.7, 2.12, 31.65], [-7.11, 4.69, 30.57], [-2.35, 4.81, 30.58], [-4.86, 0.72, 30.53], [-4.62, 3.29, 30.61], [-2.36, 2.14, 30.57], [-7.09, 2.25, 30.58], [-0.11, 3.28, 30.53], [-9.37, 0.74, 30.61], [-0.78, 4.68, 29.48], [-5.5, 2.1, 29.46], [-3.98, 4.66, 28.38], [-8.68, 4.54, 28.34], [-6.21, 3.42, 28.33], [-6.37, 0.87, 28.38], [-8.6, 2.09, 28.48], [-3.9, 2.01, 28.41], [-1.35, 0.99, 28.41], [-1.7, 3.55, 28.33], [-7.03, 4.68, 27.19], [-2.36, 2.16, 27.33], [-0.7, 4.74, 26.28], [-5.42, 4.8, 26.17], [-7.95, 0.87, 26.33], [-7.72, 3.42, 25.99], [-5.51, 2.17, 26.08], [-0.71, 2.34, 26.2], [-3.34, 3.3, 26.21], [-2.86, 0.73, 26.3], [-3.89, 4.85, 25.16], [-8.63, 2.1, 25.33], [-2.67, 4.37, 23.99], [-9.2, 1.36, 23.93], [-2.18, 2.08, 24.1], [-4.42, 1.25, 24.18]], "relaxed_positions_A": [[-1.61, 1.02, 6.53], [-0.77, 3.57, 6.54], [-0.13, 0.12, 6.94], [-2.24, 2.68, 6.94], [-3.3, 4.15, 7.45], [-3.82, 1.6, 7.45], [-2.39, 0.47, 8.22], [-4.73, 3.03, 8.22], [-0.73, 4.85, 8.67], [-1.64, 2.29, 8.67], [-4.01, 3.12, 9.95], [-3.11, 0.56, 9.95], [-2.37, 2.35, 10.34], [-0.0, 4.91, 10.34], [-0.92, 1.23, 11.04], [-1.45, 3.79, 11.04], [-4.75, 2.68, 11.75], [-2.37, 0.12, 11.75], [-3.1, 1.91, 12.11], [-4.02, 4.47, 12.11], [-1.65, 0.21, 13.45], [-0.73, 2.76, 13.45], [0.0, 4.55, 13.81], [-2.37, 2.0, 13.81], [-3.29, 3.44, 14.51], [-3.83, 0.88, 14.51], [-2.37, 4.88, 15.22], [-4.75, 2.32, 15.22], [-0.73, 4.11, 15.58], [-1.65, 1.56, 15.58], [-4.02, 2.41, 16.92], [-3.1, 4.97, 16.92], [-2.37, 1.64, 17.28], [0.0, 4.2, 17.28], [-0.92, 0.53, 17.98], [-1.46, 3.09, 17.96], [-4.77, 1.98, 18.72], [-2.38, 4.51, 18.69], [-3.12, 1.21, 19.06], [-4.01, 3.74, 19.1], [-1.68, 4.58, 20.35], [-0.72, 2.06, 20.33], [-0.05, 3.81, 20.76], [-2.4, 1.34, 20.72], [-3.31, 2.73, 21.68], [-3.87, 0.17, 21.55], [-2.32, 4.33, 22.15], [-4.92, 1.57, 22.34], [-0.79, 3.34, 22.5], [-1.6, 0.86, 22.3], [-6.36, 1.02, 6.53], [-5.51, 3.57, 6.54], [-4.88, 0.12, 6.94], [-6.99, 2.68, 6.94], [-8.05, 4.15, 7.45], [-8.57, 1.6, 7.45], [-7.14, 0.47, 8.22], [-9.48, 3.03, 8.22], [-5.48, 4.85, 8.67], [-6.39, 2.29, 8.67], [-8.76, 3.12, 9.95], [-7.86, 0.56, 9.95], [-7.12, 2.35, 10.34], [-4.75, 4.91, 10.34], [-5.67, 1.23, 11.04], [-6.2, 3.79, 11.04], [-9.5, 2.68, 11.75], [-7.12, 0.12, 11.75], [-7.85, 1.91, 12.11], [-8.77, 4.47, 12.11], [-6.4, 0.21, 13.45], [-5.48, 2.76, 13.45], [-4.75, 4.55, 13.81], [-7.12, 2.0, 13.81], [-8.04, 3.44, 14.51], [-8.58, 0.88, 14.51], [-7.12, 4.88, 15.22], [-9.5, 2.32, 15.22], [-5.48, 4.11, 15.58], [-6.4, 1.56, 15.58], [-8.77, 2.41, 16.92], [-7.85, 4.97, 16.92], [-7.12, 1.64, 17.28], [-4.75, 4.2, 17.28], [-5.66, 0.53, 17.99], [-6.2, 3.08, 17.99], [-9.49, 1.97, 18.68], [-7.12, 4.52, 18.69], [-7.84, 1.2, 19.07], [-8.76, 3.76, 19.06], [-6.37, 4.57, 20.37], [-5.47, 2.05, 20.44], [-4.73, 3.8, 20.84], [-7.11, 1.27, 20.78], [-8.05, 2.7, 21.55], [-8.59, 0.11, 21.46], [-7.05, 4.19, 22.06], [-9.46, 1.59, 22.14], [-5.6, 3.31, 22.67], [-6.49, 0.74, 22.51], [-7.36, 4.68, 43.48], [-5.17, 0.53, 43.17], [-7.28, 2.27, 43.28], [-0.1, 4.82, 43.73], [-0.82, 4.75, 42.19], [-5.76, 1.99, 42.26], [-4.06, 4.75, 41.36], [-8.73, 4.61, 41.27], [-6.23, 3.62, 41.39], [-6.6, 1.06, 40.99], [-8.74, 2.14, 41.19], [-4.12, 2.15, 41.29], [-1.5, 1.0, 41.34], [-1.77, 3.56, 41.34], [-7.16, 4.69, 40.12], [-2.46, 2.19, 40.31], [-0.89, 4.74, 39.04], [-5.58, 4.78, 39.05], [-8.15, 0.69, 38.98], [-7.79, 3.26, 39.16], [-5.5, 2.18, 39.07], [-0.82, 2.27, 39.11], [-3.27, 3.36, 39.06], [-3.11, 0.81, 39.17], [-3.98, 4.72, 38.01], [-8.72, 2.15, 37.99], [-7.13, 4.71, 36.89], [-2.39, 4.6, 36.89], [-9.37, 3.57, 36.93], [-0.11, 1.0, 36.85], [-2.38, 2.15, 36.89], [-7.13, 2.04, 36.89], [-4.62, 1.01, 36.93], [-4.86, 3.55, 36.85], [-0.79, 4.73, 35.82], [-5.54, 2.17, 35.82], [-3.95, 4.74, 34.74], [-8.68, 4.85, 34.74], [-1.7, 0.76, 34.7], [-1.46, 3.34, 34.78], [-8.7, 2.18, 34.74], [-3.94, 2.3, 34.74], [-6.45, 3.32, 34.7], [-6.21, 0.78, 34.78], [-7.12, 4.72, 33.66], [-2.37, 2.17, 33.66], [-0.79, 4.71, 32.59], [-5.55, 4.6, 32.58], [-3.04, 3.57, 32.63], [-3.27, 1.0, 32.55], [-5.54, 2.15, 32.59], [-0.8, 2.04, 32.58], [-7.79, 1.01, 32.63], [-8.02, 3.55, 32.55], [-3.95, 4.73, 31.51], [-8.7, 2.17, 31.51], [-7.12, 4.74, 30.44], [-2.35, 4.85, 30.44], [-4.87, 0.76, 30.39], [-4.63, 3.34, 30.47], [-2.37, 2.18, 30.44], [-7.1, 2.3, 30.44], [-0.12, 3.32, 30.39], [-9.38, 0.78, 30.47], [-0.79, 4.73, 29.34], [-5.49, 2.13, 29.32], [-4.01, 4.69, 28.25], [-8.67, 4.51, 28.23], [-6.16, 3.46, 28.18], [-6.44, 0.89, 28.33], [-8.57, 2.14, 28.4], [-3.85, 1.98, 28.36], [-1.25, 1.1, 28.3], [-1.79, 3.67, 28.2], [-7.03, 4.74, 27.09], [-2.37, 2.22, 27.24], [-0.67, 4.84, 26.2], [-5.42, 4.96, 26.11], [-8.02, 0.95, 26.31], [-7.68, 3.49, 25.82], [-5.57, 2.24, 25.87], [-0.74, 2.51, 26.09], [-3.5, 3.3, 26.15], [-2.79, 0.74, 26.23], [-3.87, 4.89, 25.11], [-8.67, 2.17, 25.25], [-2.62, 4.37, 24.0], [-9.3, 1.29, 23.96], [-2.18, 2.12, 24.06], [-4.37, 1.27, 24.13]], "largest_force_eV_per_A": 0.074}, "notes_on_the_results": {"warnings": ["In the slab of NdAlO₃, the elements' potentials have shifted from the bulk's by amounts that differ by 0.34 eV, and their mean places its edges.", "NdAlO₃'s bare levels, and so the dipole, are those of its partly filled plane, and may be far from a real surface's. So may the line-up, where the crystals hardly bond."]}, "run_times": ["structure search with the learned potential PET-MAD and D3 (190 atoms): 616 s on 16 vCPUs (AMD EPYC).", "r²SCAN+rVV10 potentials and edges of a bulk crystal in our DFT code, 2 runs (10 atoms): 5 to 8 s each on 16 vCPUs (AMD EPYC).", "HSE06 band edges of a bulk crystal in our DFT code (10 atoms): 20 s on 16 vCPUs (Intel Xeon).", "HSE06 band edges of a bulk crystal in our DFT code (10 atoms): 22 s on 16 vCPUs (AMD EPYC).", "r²SCAN+rVV10 relaxation of a slab in our DFT code, 3 runs (90 to 190 atoms): 45 to 529 s each on 16 vCPUs (AMD EPYC, Intel Xeon).", "r²SCAN+rVV10 single point of a slab in our DFT code, 3 runs (90 to 190 atoms): 25 to 124 s each on 16 vCPUs (AMD EPYC)."]}